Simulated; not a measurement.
{"material": "Fd-3m LuIr₂(100) on Pmc2₁ AlInN₂(010) [wurtzite (10-10)]", "family": "metals on semiconductors and insulators", "design": {"substrate": "AlInN2", "film": "LuIr2", "fit": 1}, "method": "One abrupt interface between two stoichiometric slabs in vacuum, at 0 K, with the film strained to the substrate. Indices are on the axes of each space group's standard setting. Each crystal was relaxed beforehand in r²SCAN+rVV10 in VASP. The learned potential PET-MAD ranked its faces and endings, and with D3 chose the arrangement, and but for magnetic metals and some other magnets set the film's thinning and inner displacements and each slab's far face, which DFT holds as they are. r²SCAN+rVV10 in our DFT code (PAW, 480 eV, dipole correction) relaxed up to 6 Å on each side of the interface, and the same atoms of each slab alone, for up to three pairs of endings. The values are those of the pair with the highest work of separation less the cost of its two cuts, which is the potential's less what the bare slabs gain in DFT. Band edges are those of the unstrained bulk crystals in HSE06, plus any spin–orbit shift from r²SCAN in VASP, lined up by the atoms' potentials in each slab's middle, and followed to the interface along any field there.", "check_against_measurements": {"summary": "The barriers were compared with published measurements on 249 pairs, whatever face was measured and with a pair's two barriers related by its measured gap, and were 0.45 eV off for electrons and 0.53 for holes (root mean square), with the largest misses on wide gaps. Their differences between two substrates under one metal beat predicting none, though for electrons only narrowly without the gaps of over 5 eV, but those between two metals on one substrate didn't: they were 0.44 eV off against 0.38, though 70% of those measured at 0.2 eV or more had the right sign. The works were compared with those of 62 pairs, mostly from liquid drops on ceramics or glass and then raised by 28% (the median by which the solid metals' calculated surface energies exceed their liquids' measured surface tensions), and were 0.76 J/m² too high on average, most of all on nitrides, SiC and diamond, and their differences were worse than predicting none (1.04 against 0.54 J/m²). The dipole is unchecked. Where two metals' barriers were calculated to differ by 0.65 eV or more, the measured difference was typically a third of that, so a ranking of metals is the calculation's, and may not hold in real contacts. The 25 electron barriers that were calculated at 0.6 eV or less, with 1.5 eV or more for holes, were 0.5 eV too low on average. About a fifth of the library was added after this comparison: most of its magnets, ordered alloys and semimetals, every crystal of over 24 atoms, and those with Pr, Nd or a noble gas. Eleven electron barriers with those metals, seven of them Cr's, were then 0.77 eV off, or 0.43 without Cr on BN, which was 2.2 eV too low. Three more were stopped unfinished.", "properties": {"electron barrier": {"bar": "missed, with an error in a change of substrate of 0.63 eV, against a bar of 0.40 and 1.31 for predicting no change", "least_change_taken_as_resolved": "0.65 eV"}, "hole barrier": {"bar": "missed, with an error in a change of substrate of 0.80 eV, against a bar of 0.40 and 1.71 for predicting no change", "least_change_taken_as_resolved": "0.8 eV"}}, "failed": {"a barrier's change between two metals on one substrate": "an error of 0.44 eV, against a bar of 0.40 and 0.38 for predicting no change", "work of separation": "an error in a change of 1.04 J/m², against a bar of 0.45 and 0.54 for predicting no change"}}, "known_limit": "Against measurements of liquid metals on crystals with a gap, this method's works of separation did worse than predicting no change. They are those of ideal, clean faces, and can be many times the measured ones, above all on diamond, SiC and nitrides. Where our DFT code holds a lanthanide's 4f shell in the core, it uses pslibrary's PAW files with an added f projector. That projector was set by agreement with VASP, so a repeat in VASP isn't wholly independent.", "warnings": ["Under this face, AlInN₂'s ordered cell has planes with unlike shares of In and Al, where a random alloy's are alike. So its bare levels and the values belong to this ordering and ending, and needn't be the alloy's.", "The 4f electrons of Lu are held in the core, as for a trivalent atom, by pslibrary's PAW files with an added f projector that was set by agreement with VASP.", "AlInN₂ is a small ordered cell, which stands for a crystal whose mixed atoms are usually disordered. Its gap and band edges may differ from a random one's by a few tenths of an eV.", "Nothing tests how far the two crystals would react in time, or whether this interface could be grown. Other faces, endings or oxygen contents can give very different values."], "substrate": {"formula": "AlInN2", "space_group": "Pmc2_1", "lattice_lengths_A": [3.288, 5.762, 5.368], "face": "(010)", "cells_in_the_ending": 1, "outer_planes_before_relaxing": "InN, AlN at 1.0 Å, AlN at 2.7 Å", "on_the_relaxed_bare_face": "each element's outermost atom lies at a depth of 0.0 Å for N, 0.1 Å for In and 0.8 Å for Al", "hse06_gap_eV": 2.51, "r2scan_rvv10_gap_without_spin_orbit_coupling_eV": 1.75, "spin_orbit_coupling_included": true, "bare_ionisation_energy_eV": 6.04, "bare_electron_affinity_eV": 3.53}, "film": {"formula": "LuIr2", "space_group": "Fd-3m", "lattice_lengths_A": [7.431, 7.431, 7.431], "face": "(100)", "cells_in_the_ending": 1, "outer_planes_before_relaxing": "Lu, Ir₂ at 0.9 Å, Lu at 1.9 Å, Ir₂ at 2.8 Å", "on_the_relaxed_bare_face": "each element's outermost atom lies at a depth of 0.0 Å for Lu and 0.8 Å for Ir", "note": "The lattice lengths are the unstrained crystal's, and the bare levels the strained film's.", "bare_work_function_eV": 3.46}, "fit": "3 cells of LuIr₂(100) on 5 of AlInN₂(010), with [011] along [001], in 88.3 Å² and 223 atoms; the film is strained by +4.3% and +2.2% in the plane and −3.5% along its normal", "values": {"electron_barrier_eV": 1.03, "hole_barrier_eV": 1.48, "work_of_separation_J_per_m2": 3.37, "shortest_distance_across_A": 2.09, "interface_dipole_eV": -1.1}, "standard_errors": {"work_of_separation_J_per_m2": 0.07, "electron_barrier_eV": 0.16, "hole_barrier_eV": 0.16, "interface_dipole_eV": 0.45, "shortest_distance_across_A": 0.04}, "definitions": {"electron_barrier_eV": "The substrate's conduction edge less the Fermi level.", "hole_barrier_eV": "The Fermi level less the substrate's valence edge.", "work_of_separation_J_per_m2": "The energy to part the interface into two relaxed slabs, with the film still strained.", "shortest_distance_across_A": "The shortest distance between an atom of the substrate and one of the film.", "interface_dipole_eV": "How far joining raises the film's levels against the substrate's, from where a common vacuum level puts them.", "standard_errors": "Rough allowances for tied endings, a field in a slab, charge in r²SCAN's bands or a semimetal's gap on the k-mesh. They aren't statistical, and leave out the method's own error."}, "search": ["the learned potential PET-MAD, with D3's dispersion, relaxed 32 placings of 3 pairs of endings, and has a work of separation of 3.24 J/m² for this one", "AlInN₂ ends, before relaxing and in one cell of its face, in InN, AlN at 1.0 Å, AlN at 2.7 Å", "LuIr₂ ends, before relaxing and in one cell of its face, in Lu, Ir₂ at 0.9 Å, Lu at 1.9 Å, Ir₂ at 2.8 Å", "AlInN₂'s indices are on its ordered cell's axes, and its (010) is the (10-10) face of its parent wurtzite"], "other_endings": ["in the same DFT with LuIr₂ ending in Ir, Lu at 0.9 Å, Ir₂ at 1.9 Å, Lu at 2.8 Å (the cut goes through a plane of Ir₂, and leaves it partly filled, with Ir), which ranks 0.05 J/m² behind: electron barrier 0.71 eV, hole barrier 1.80 eV, dipole −0.19 eV and work of separation 3.51 J/m², with a bare work function of 4.05 eV for LuIr₂ and Ir–N nearest across (its joined cell's furthest atom, of Ir, moved 0.71 Å)", "in the same DFT with LuIr₂ ending in Ir₂, Lu at 0.9 Å, Ir₂ at 1.9 Å, Lu at 2.8 Å, which ranks 0.86 J/m² behind: electron barrier 0.70 eV, hole barrier 1.82 eV, dipole +0.62 eV and work of separation 2.50 J/m², with a bare work function of 4.85 eV for LuIr₂ and Ir–N nearest across (its joined cell's furthest atom, of Ir, moved 0.35 Å)", "another pair of endings ties with the first, in this ranking or in the potential's alone, so its values could have come first"], "bonding": "shortest distance across 2.09 Å (Lu–N, the film's atom first); contacts within 1.17 times their covalent radii and 0.7 Å of both atoms' shortest: Lu–N 5.7 per nm² at 2.09–2.32 Å, Ir–In 9.1 per nm² at 2.69–3.07 Å, Lu–Al 2.3 per nm² at 2.74 Å", "structure": {"cell_A": [[0.0, 5.368, 0.0], [-16.44, 0.0, 0.0], [0.0, 0.0, 48.0]], "symbols": "In N Al N N Al N In In N Al N N Al N In In N Al N N Al N In In N Al N N Al N In In N Al N N Al N In In N Al N N Al N In In N Al N N Al N In In N Al N N Al N In In N Al N N Al N In In N Al N N Al N In In N Al N N Al N In In N Al N N Al N In In N Al N N Al N In In N Al N N Al N In In N Al N N Al N In In N Al N N Al N In In N Al N N Al N In In N Al N N Al N In In N Al N N Al N In In N Al N N Al N In Ir Ir Lu Ir Ir Lu Ir Ir Lu Ir Ir Lu Ir Ir Lu Ir Ir Lu Ir Ir Lu Ir Ir Lu Ir Ir Lu Ir Ir Lu Ir Ir Lu Ir Ir Lu Ir Ir Lu Ir Ir Lu Ir Ir Lu Ir Ir Lu Ir Ir Lu Ir Ir Lu Ir Ir Lu Ir Ir Lu Ir Ir Lu", "substrate_atoms": 160, "positions_from_the_learned_potential_A": [[-13.15, 5.17, 7.11], [-13.15, 3.13, 6.95], [-11.51, 2.66, 7.73], [-11.51, 0.78, 7.97], [-11.51, 3.48, 9.5], [-11.51, 5.35, 9.71], [-13.15, 0.51, 10.53], [-13.15, 2.69, 10.59], [-13.15, 5.36, 12.62], [-13.15, 3.18, 12.7], [-11.51, 2.67, 13.57], [-11.51, 0.8, 13.72], [-11.51, 3.48, 15.26], [-11.51, 5.36, 15.42], [-13.15, 0.5, 16.28], [-13.15, 2.68, 16.36], [-13.15, 5.36, 18.39], [-13.15, 3.18, 18.46], [-11.51, 2.67, 19.33], [-11.51, 0.8, 19.48], [-11.51, 3.48, 21.02], [-11.51, 5.36, 21.18], [-13.15, 0.5, 22.04], [-13.15, 2.68, 22.12], [-13.15, 0.0, 24.18], [-13.15, 3.18, 24.24], [-11.5, 2.67, 25.12], [-11.48, 0.79, 25.26], [-11.48, 3.49, 26.82], [-11.43, 0.01, 26.98], [-13.15, 0.53, 27.75], [-13.15, 2.78, 28.0], [-9.87, 5.17, 7.11], [-9.86, 3.13, 6.95], [-8.22, 2.66, 7.73], [-8.22, 0.78, 7.97], [-8.22, 3.48, 9.5], [-8.22, 5.35, 9.71], [-9.86, 0.51, 10.53], [-9.87, 2.69, 10.59], [-9.86, 5.36, 12.62], [-9.86, 3.18, 12.7], [-8.22, 2.67, 13.57], [-8.22, 0.8, 13.72], [-8.22, 3.48, 15.26], [-8.22, 5.36, 15.42], [-9.86, 0.5, 16.28], [-9.86, 2.68, 16.36], [-9.86, 5.36, 18.39], [-9.86, 3.18, 18.46], [-8.22, 2.67, 19.33], [-8.22, 0.8, 19.48], [-8.22, 3.48, 21.02], [-8.22, 5.36, 21.18], [-9.86, 0.5, 22.04], [-9.86, 2.68, 22.12], [-9.89, 5.35, 24.11], [-9.87, 3.19, 24.22], [-8.23, 2.67, 25.06], [-8.22, 0.79, 25.13], [-8.23, 3.46, 26.76], [-8.22, 5.34, 26.77], [-9.71, 0.49, 27.89], [-9.88, 2.74, 28.03], [-6.58, 5.17, 7.11], [-6.58, 3.13, 6.95], [-4.93, 2.66, 7.73], [-4.93, 0.78, 7.97], [-4.93, 3.48, 9.5], [-4.93, 5.35, 9.71], [-6.58, 0.51, 10.53], [-6.58, 2.69, 10.59], [-6.58, 5.36, 12.62], [-6.58, 3.18, 12.7], [-4.93, 2.67, 13.57], [-4.93, 0.8, 13.72], [-4.93, 3.48, 15.26], [-4.93, 5.36, 15.42], [-6.58, 0.5, 16.28], [-6.58, 2.68, 16.36], [-6.58, 5.36, 18.39], [-6.58, 3.18, 18.46], [-4.93, 2.67, 19.33], [-4.93, 0.8, 19.48], [-4.93, 3.48, 21.02], [-4.93, 5.36, 21.18], [-6.58, 0.5, 22.04], [-6.58, 2.68, 22.12], [-6.55, 5.36, 24.12], [-6.57, 3.18, 24.22], [-4.93, 2.67, 25.08], [-4.93, 0.79, 25.26], [-4.93, 3.5, 26.77], [-4.93, 0.01, 26.99], [-6.63, 0.49, 27.82], [-6.56, 2.75, 27.91], [-3.29, 5.17, 7.11], [-3.29, 3.13, 6.95], [-1.64, 2.66, 7.73], [-1.65, 0.78, 7.97], [-1.65, 3.48, 9.5], [-1.64, 5.35, 9.71], [-3.29, 0.51, 10.53], [-3.29, 2.69, 10.59], [-3.29, 5.36, 12.62], [-3.29, 3.18, 12.7], [-1.64, 2.67, 13.57], [-1.64, 0.8, 13.72], [-1.64, 3.48, 15.26], [-1.64, 5.36, 15.42], [-3.29, 0.5, 16.28], [-3.29, 2.68, 16.36], [-3.29, 5.36, 18.39], [-3.29, 3.18, 18.46], [-1.64, 2.67, 19.33], [-1.64, 0.8, 19.48], [-1.64, 3.48, 21.02], [-1.64, 5.36, 21.18], [-3.29, 0.5, 22.04], [-3.29, 2.68, 22.12], [-3.32, 5.36, 24.12], [-3.29, 3.18, 24.22], [-1.63, 2.66, 25.06], [-1.64, 0.79, 25.13], [-1.63, 3.46, 26.77], [-1.63, 5.34, 26.77], [-3.23, 0.49, 27.82], [-3.3, 2.75, 27.92], [-0.0, 5.17, 7.11], [-0.0, 3.13, 6.95], [-14.8, 2.66, 7.73], [-14.8, 0.78, 7.97], [-14.8, 3.48, 9.5], [-14.8, 5.35, 9.71], [-0.0, 0.51, 10.53], [-0.0, 2.69, 10.59], [0.0, 5.36, 12.62], [0.0, 3.18, 12.7], [-14.8, 2.67, 13.57], [-14.8, 0.8, 13.72], [-14.8, 3.48, 15.26], [-14.8, 5.36, 15.42], [0.0, 0.5, 16.28], [0.0, 2.68, 16.36], [0.0, 5.36, 18.39], [0.0, 3.18, 18.46], [-14.8, 2.67, 19.33], [-14.8, 0.8, 19.48], [-14.8, 3.48, 21.02], [-14.8, 5.36, 21.18], [0.0, 0.5, 22.04], [0.0, 2.68, 22.12], [-16.41, 5.35, 24.11], [-16.43, 3.18, 24.22], [-14.8, 2.67, 25.11], [-14.83, 0.79, 25.26], [-14.81, 3.49, 26.82], [-14.87, 0.01, 26.97], [-0.15, 0.49, 27.89], [-16.41, 2.74, 28.03], [-14.68, 0.34, 41.05], [-11.64, 0.34, 41.04], [-15.89, 3.03, 40.4], [-13.16, 4.33, 39.49], [-13.16, 1.71, 39.47], [-15.89, 0.34, 38.58], [-11.77, 3.03, 37.69], [-14.55, 3.03, 37.69], [-13.15, 0.34, 36.8], [-15.9, 1.68, 35.89], [-15.9, 4.36, 35.88], [-13.15, 3.02, 34.98], [-14.53, 0.36, 34.07], [-11.78, 0.35, 34.07], [-15.88, 3.03, 33.29], [-13.16, 4.26, 32.37], [-13.15, 1.67, 32.25], [-15.91, 0.34, 31.57], [-11.65, 3.06, 30.53], [-14.68, 3.04, 30.54], [-13.21, 0.19, 29.82], [-9.2, 0.34, 41.05], [-6.16, 0.34, 41.04], [-10.41, 3.03, 40.4], [-7.68, 4.33, 39.49], [-7.68, 1.71, 39.47], [-10.41, 0.34, 38.58], [-6.29, 3.03, 37.69], [-9.07, 3.03, 37.69], [-7.67, 0.34, 36.8], [-10.42, 1.68, 35.89], [-10.42, 4.36, 35.88], [-7.67, 3.02, 34.98], [-9.03, 0.35, 34.08], [-6.31, 0.35, 34.1], [-10.42, 3.03, 33.28], [-7.62, 4.35, 32.27], [-7.61, 1.65, 32.22], [-10.43, 0.34, 31.54], [-6.18, 3.04, 30.57], [-9.17, 3.02, 30.65], [-7.98, 0.31, 29.51], [-3.72, 0.34, 41.05], [-0.68, 0.34, 41.04], [-4.93, 3.03, 40.4], [-2.2, 4.33, 39.49], [-2.2, 1.71, 39.47], [-4.93, 0.34, 38.58], [-0.81, 3.03, 37.69], [-3.59, 3.03, 37.69], [-2.19, 0.34, 36.8], [-4.94, 1.68, 35.89], [-4.94, 4.36, 35.88], [-2.19, 3.02, 34.98], [-3.56, 0.34, 34.11], [-0.85, 0.36, 34.08], [-4.93, 3.02, 33.3], [-2.25, 4.36, 32.26], [-2.28, 1.65, 32.22], [-4.93, 0.35, 31.37], [-0.72, 3.01, 30.65], [-3.71, 3.04, 30.57], [-1.88, 0.31, 29.5]], "relaxed_positions_A": [[-13.15, 5.17, 7.11], [-13.15, 3.13, 6.95], [-11.51, 2.66, 7.73], [-11.51, 0.78, 7.97], [-11.51, 3.48, 9.5], [-11.51, 5.35, 9.71], [-13.15, 0.51, 10.53], [-13.15, 2.69, 10.59], [-13.15, 5.36, 12.62], [-13.15, 3.18, 12.7], [-11.51, 2.67, 13.57], [-11.51, 0.8, 13.72], [-11.51, 3.48, 15.26], [-11.51, 5.36, 15.42], [-13.15, 0.5, 16.28], [-13.15, 2.68, 16.36], [-13.15, 5.36, 18.39], [-13.15, 3.18, 18.46], [-11.51, 2.67, 19.33], [-11.51, 0.8, 19.48], [-11.51, 3.48, 21.02], [-11.51, 5.36, 21.18], [-13.15, 0.5, 22.04], [-13.15, 2.68, 22.12], [-13.15, 0.0, 24.19], [-13.15, 3.18, 24.24], [-11.5, 2.67, 25.12], [-11.48, 0.79, 25.27], [-11.49, 3.49, 26.82], [-11.43, 0.01, 26.99], [-13.15, 0.53, 27.76], [-13.15, 2.78, 28.01], [-9.87, 5.17, 7.11], [-9.86, 3.13, 6.95], [-8.22, 2.66, 7.73], [-8.22, 0.78, 7.97], [-8.22, 3.48, 9.5], [-8.22, 5.35, 9.71], [-9.86, 0.51, 10.53], [-9.87, 2.69, 10.59], [-9.86, 5.36, 12.62], [-9.86, 3.18, 12.7], [-8.22, 2.67, 13.57], [-8.22, 0.8, 13.72], [-8.22, 3.48, 15.26], [-8.22, 5.36, 15.42], [-9.86, 0.5, 16.28], [-9.86, 2.68, 16.36], [-9.86, 5.36, 18.39], [-9.86, 3.18, 18.46], [-8.22, 2.67, 19.33], [-8.22, 0.8, 19.48], [-8.22, 3.48, 21.02], [-8.22, 5.36, 21.18], [-9.86, 0.5, 22.04], [-9.86, 2.68, 22.12], [-9.89, 5.35, 24.12], [-9.87, 3.18, 24.22], [-8.23, 2.66, 25.08], [-8.22, 0.79, 25.14], [-8.23, 3.45, 26.78], [-8.23, 5.33, 26.78], [-9.71, 0.48, 27.9], [-9.89, 2.73, 28.04], [-6.58, 5.17, 7.11], [-6.58, 3.13, 6.95], [-4.93, 2.66, 7.73], [-4.93, 0.78, 7.97], [-4.93, 3.48, 9.5], [-4.93, 5.35, 9.71], [-6.58, 0.51, 10.53], [-6.58, 2.69, 10.59], [-6.58, 5.36, 12.62], [-6.58, 3.18, 12.7], [-4.93, 2.67, 13.57], [-4.93, 0.8, 13.72], [-4.93, 3.48, 15.26], [-4.93, 5.36, 15.42], [-6.58, 0.5, 16.28], [-6.58, 2.68, 16.36], [-6.58, 5.36, 18.39], [-6.58, 3.18, 18.46], [-4.93, 2.67, 19.33], [-4.93, 0.8, 19.48], [-4.93, 3.48, 21.02], [-4.93, 5.36, 21.18], [-6.58, 0.5, 22.04], [-6.58, 2.68, 22.12], [-6.54, 5.35, 24.13], [-6.57, 3.18, 24.22], [-4.93, 2.67, 25.09], [-4.93, 0.79, 25.28], [-4.93, 3.5, 26.77], [-4.93, 0.0, 27.01], [-6.64, 0.48, 27.84], [-6.56, 2.74, 27.93], [-3.29, 5.17, 7.11], [-3.29, 3.13, 6.95], [-1.64, 2.66, 7.73], [-1.65, 0.78, 7.97], [-1.65, 3.48, 9.5], [-1.64, 5.35, 9.71], [-3.29, 0.51, 10.53], [-3.29, 2.69, 10.59], [-3.29, 5.36, 12.62], [-3.29, 3.18, 12.7], [-1.64, 2.67, 13.57], [-1.64, 0.8, 13.72], [-1.64, 3.48, 15.26], [-1.64, 5.36, 15.42], [-3.29, 0.5, 16.28], [-3.29, 2.68, 16.36], [-3.29, 5.36, 18.39], [-3.29, 3.18, 18.46], [-1.64, 2.67, 19.33], [-1.64, 0.8, 19.48], [-1.64, 3.48, 21.02], [-1.64, 5.36, 21.18], [-3.29, 0.5, 22.04], [-3.29, 2.68, 22.12], [-3.32, 5.35, 24.13], [-3.29, 3.18, 24.22], [-1.64, 2.66, 25.08], [-1.65, 0.79, 25.14], [-1.63, 3.45, 26.78], [-1.64, 5.33, 26.78], [-3.22, 0.48, 27.84], [-3.31, 2.74, 27.93], [-0.0, 5.17, 7.11], [-0.0, 3.13, 6.95], [-14.8, 2.66, 7.73], [-14.8, 0.78, 7.97], [-14.8, 3.48, 9.5], [-14.8, 5.35, 9.71], [-0.0, 0.51, 10.53], [-0.0, 2.69, 10.59], [0.0, 5.36, 12.62], [0.0, 3.18, 12.7], [-14.8, 2.67, 13.57], [-14.8, 0.8, 13.72], [-14.8, 3.48, 15.26], [-14.8, 5.36, 15.42], [0.0, 0.5, 16.28], [0.0, 2.68, 16.36], [0.0, 5.36, 18.39], [0.0, 3.18, 18.46], [-14.8, 2.67, 19.33], [-14.8, 0.8, 19.48], [-14.8, 3.48, 21.02], [-14.8, 5.36, 21.18], [0.0, 0.5, 22.04], [0.0, 2.68, 22.12], [-16.41, 5.35, 24.12], [-16.43, 3.18, 24.22], [-14.8, 2.67, 25.12], [-14.82, 0.79, 25.27], [-14.81, 3.49, 26.82], [-14.88, 0.01, 26.99], [-0.15, 0.48, 27.9], [-16.41, 2.73, 28.04], [-14.68, 0.35, 41.07], [-11.64, 0.35, 41.05], [-15.9, 3.04, 40.42], [-13.16, 4.34, 39.5], [-13.16, 1.72, 39.49], [-15.89, 0.35, 38.59], [-11.77, 3.03, 37.71], [-14.55, 3.04, 37.71], [-13.15, 0.34, 36.82], [-15.9, 1.69, 35.9], [-15.9, 4.37, 35.89], [-13.16, 3.03, 34.99], [-14.54, 0.35, 34.07], [-11.78, 0.35, 34.07], [-15.91, 3.04, 33.29], [-13.16, 4.26, 32.36], [-13.16, 1.7, 32.27], [-15.89, 0.36, 31.57], [-11.69, 3.03, 30.51], [-14.63, 3.03, 30.51], [-13.16, 0.21, 29.82], [-9.2, 0.35, 41.07], [-6.16, 0.35, 41.05], [-10.42, 3.04, 40.42], [-7.68, 4.34, 39.5], [-7.68, 1.72, 39.49], [-10.41, 0.35, 38.59], [-6.29, 3.03, 37.71], [-9.07, 3.04, 37.71], [-7.67, 0.34, 36.82], [-10.42, 1.69, 35.9], [-10.42, 4.37, 35.89], [-7.68, 3.03, 34.99], [-9.03, 0.36, 34.08], [-6.3, 0.35, 34.08], [-10.4, 3.04, 33.29], [-7.65, 4.38, 32.25], [-7.64, 1.67, 32.23], [-10.43, 0.36, 31.56], [-6.2, 3.05, 30.57], [-9.16, 3.04, 30.63], [-8.03, 0.35, 29.49], [-3.72, 0.35, 41.07], [-0.68, 0.35, 41.05], [-4.94, 3.04, 40.42], [-2.2, 4.34, 39.5], [-2.2, 1.72, 39.49], [-4.93, 0.35, 38.59], [-0.81, 3.03, 37.71], [-3.59, 3.04, 37.71], [-2.19, 0.34, 36.82], [-4.94, 1.69, 35.9], [-4.94, 4.37, 35.89], [-2.2, 3.03, 34.99], [-3.57, 0.35, 34.08], [-0.84, 0.36, 34.08], [-4.94, 3.04, 33.29], [-2.22, 4.38, 32.25], [-2.24, 1.67, 32.23], [-4.94, 0.36, 31.36], [-0.72, 3.04, 30.63], [-3.68, 3.05, 30.57], [-1.84, 0.35, 29.49]], "largest_force_eV_per_A": 0.021}, "run_times": ["structure search with the learned potential PET-MAD and D3 (223 atoms): 536 s on 16 vCPUs (AMD EPYC).", "r²SCAN+rVV10 potentials and edges of a bulk crystal in our DFT code (8 atoms): 5 s on 16 vCPUs (AMD EPYC).", "HSE06 band edges of a bulk crystal in our DFT code (8 atoms): 9 s on 16 vCPUs (AMD EPYC).", "r²SCAN+rVV10 relaxation of a slab in our DFT code, 6 runs (63 to 223 atoms): 561 to 12,007 s each on 16 vCPUs (AMD EPYC, Intel Xeon).", "r²SCAN+rVV10 single point of a slab in our DFT code, 3 runs (223 atoms): 1,861 to 2,303 s each on 60 vCPUs (Intel Xeon).", "r²SCAN+rVV10 relaxation of a slab in our DFT code (160 atoms): 390 s on 16 vCPUs (Intel Xeon).", "r²SCAN+rVV10 single point of a slab in our DFT code (160 atoms): 144 s on 16 vCPUs (Intel Xeon).", "r²SCAN+rVV10 single point of a slab in our DFT code, 3 runs (63 atoms): 167 to 382 s each on 16 vCPUs (AMD EPYC, Intel Xeon)."]}